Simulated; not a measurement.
{"property": "nucleation of a metal on a surface: a small cluster, flat against heaped", "metal": "Nb", "atoms": 3, "substrate": "Rh(111)", "series": ["Nb clusters on Rh(111), by the number of atoms", "Clusters of 3 atoms on Rh(111), by the metal", "Clusters of 3 Nb atoms, by the substrate"], "slab": "The slab was cut from the bulk crystal, and its lowest 32 atoms are held. Its cell has 64 atoms.", "method": "Plane-wave PAW DFT, with a dipole correction, a 3×3 k-mesh and 0.15 eV of Gaussian smearing, from which the energies are extrapolated to none. PBEsol (cutoff 420 eV) chose the structures. r²SCAN+rVV10 (450 eV) and RPBE (420 eV) relaxed those again wherever they give a value, with no wider search. Each of these has its own lattice constant. In the DFT code each final energy had a search for lower electronic states with collinear spins, which doesn't try every magnetic order. There is no spin–orbit, zero-point or thermal term, and no vibrations were calculated. The free atom is in each method's lowest state, which needn't be the real atom's.", "search": "The learned potentials PET-MAD-S v1.6.0 and PET-OMat-S v1.0.0 (with D3) relaxed 200 random, grown and altered starts, and any that split or came within 4.3 Å of its periodic image was dropped. PBEsol at 420 eV on a 2×2 k-mesh shifted off Γ began to relax 8 of their low structures, and went on with 2, of which 1 had the full settings. A potential also chose some of the relaxations' steps, but every structure here ends on DFT's own forces (at most 0.06 eV/Å, or 0.08 in the other relaxed methods).", "definitions": "A cluster is heaped if an atom sits on top of others, or stands over 1.2 Å above one and clearly further from the slab, so an upright one counts. Any other is called flat, and can be tilted, puckered or even three-dimensional. Either may be a saddle. One under which a bond of the slab has parted counts apart, as reacted. Reactions, alloying and defects weren't searched for. But for their difference, the energies are of the lower of flat and heaped, and a positive binding is a gain.", "known_errors": "This method missed our own marks against measurements. In r²SCAN+rVV10, dimers' binding on metals had a median error of 47% (0.09 eV; always guessing the measured median gives 34%), too strong in 6 of 14, with the right sign in 10 of 11 changes over 0.1 eV. Lone atoms' binding, nearly all on metals, had a median error of 26% (0.53 eV; always guessing the measured median gives 15%), too strong in 21 of 26, with the right sign in 48 of 62 changes over 0.1 eV. Whether the flat cluster of six is the lower gave the observed wetting in 50 of 59 pairs, and wrongly said 'wets' in 9 and 'does not wet' in 0, while guessing that metals alone are wetted gets 50. No nitride, silica or passivated face was among these. A search of twice the effort from another seed, on 25 random pairs of this sort, ended over 0.1 eV lower for 8 of 129 structures and as much higher for 1 (by at most 1.2 eV, or 11% of that one's binding against free atoms). It found 6 forms that the first hadn't, and missed 3. With a denser mesh (and a metal one layer thicker) or a wider sheet, the binding per atom of 12 clusters of four against free atoms moved by at most 0.09 eV (2%). Heaped less flat moved by at most 0.11 eV (10% of its mean size), but for one case whose new search missed the lowest heap, by 2.0 eV.", "doubts": ["Some of these results are doubtful; see the notes after them."], "energies_eV": {"binding per atom, against lone adatoms": {"PBEsol": -0.23, "r²SCAN+rVV10": -0.25, "RPBE": -0.23}, "binding of the last atom, against a lone adatom": {"PBEsol": -0.31, "r²SCAN+rVV10": -0.35, "RPBE": -0.34}, "energy per atom over the bulk metal": {"PBEsol": 0.27, "r²SCAN+rVV10": 0.19, "RPBE": 0.24}, "binding per atom, against free atoms": {"PBEsol": 7.44, "r²SCAN+rVV10": 6.57, "RPBE": 6.14}}, "agreement_on_the_sign": {"binding per atom, against lone adatoms": "all 3 methods agree"}, "forms_not_found": {"heaped": "The potentials' search gave no heaped structure, so DFT tried none."}, "structures_in_PBEsol": {"surface_cell_ang": [[10.69, 0.0], [5.35, 9.26]], "flat": {"shape": "planar", "raised_atoms": 0, "distances_between_neighbours_ang": [3.12, 3.12, 3.12], "each_atom's_nearest_in_the_slab_ang": ["Rh 2.31, Rh 2.31, Rh 2.55", "Rh 2.31, Rh 2.31, Rh 2.55", "Rh 2.31, Rh 2.31, Rh 2.55"], "heights_over_the_clean_slab's_highest_atom_but_H_ang": [1.85, 1.85, 1.85], "largest_move_of_a_slab_atom_but_H_ang": 0.14, "bader_charge_e": 2.38, "atoms'_Hirshfeld_moments_muB": [0.0, 0.0, 0.0], "moment_of_the_cell_muB": 0.0, "work_function_eV": 3.39, "binding_within_the_cluster_lifted_off_and_frozen_eV": 5.05, "binding_of_that_frozen_cluster_to_the_slab_eV": 17.26, "distance_to_its_periodic_image_ang": 7.6, "atoms_from_its_middle_ang": ["Nb 1.56 -0.90 0.00", "Nb -1.56 -0.90 0.00", "Nb 0.00 1.80 0.00"], "nearest_slab_atoms_ang": ["Rh -2.75 0.04 -1.74", "Rh 2.76 0.04 -1.74", "Rh -1.34 -2.41 -1.74", "Rh 1.41 2.37 -1.74", "Rh 1.35 -2.41 -1.74", "Rh -1.41 2.37 -1.74", "Rh 0.00 0.00 -1.81", "Rh -4.03 -2.32 -1.81", "Rh 4.03 -2.32 -1.81", "Rh 0.00 4.66 -1.81"]}}, "lone_adatom": {"binding_against_the_free_atom_eV": {"PBEsol": 7.67, "r²SCAN+rVV10": 6.83, "RPBE": 6.37}, "in_PBEsol": {"each_atom's_nearest_in_the_slab_ang": ["Rh 2.32, Rh 2.32, Rh 2.32"], "heights_over_the_clean_slab's_highest_atom_but_H_ang": [1.72], "largest_move_of_a_slab_atom_but_H_ang": 0.14, "bader_charge_e": 1.02, "atoms'_Hirshfeld_moments_muB": [0.0], "moment_of_the_cell_muB": 0.0, "work_function_eV": 4.33}}, "free_atom's_unpaired_electrons": {"PBEsol": 5.0, "r²SCAN+rVV10": 5.0, "RPBE": 5.0}, "bulk_metal_cohesive_energy_eV": {"PBEsol": 7.7, "r²SCAN+rVV10": 6.76, "RPBE": 6.39}, "clean_slab_in_PBEsol": {"work_function_eV": 5.29}, "other_runs": "Those of the lone adatom, the clean slab and the other references are in this pair's record of two atoms, and each smaller cluster's in its own.", "notes_on_the_results": {"doubts": ["The program questioned the state or energy of the free atom in PBEsol (fractionally_occupied_shell).", "The clean slab is magnetic in r²SCAN+rVV10, which may be an artefact, and the energies there include whatever of that magnetism the metal quenches."]}, "run_times": ["search for a cluster's structures on the learned potential PET-MAD-S v1.6.0 (67 atoms): 319 s on 8 vCPUs (AMD EPYC).", "search for a cluster's structures on the learned potential PET-OMat-S v1.0.0 (67 atoms): 171 s on 8 vCPUs (AMD EPYC).", "PBEsol points of a first look at a cluster (first steps chosen on PET-MAD-S v1.6.0, corrected to them), in the DFT code, 4 runs (67 atoms): 17 to 21 s each on one H100.", "PBEsol points of a first look at a cluster (first steps chosen on PET-OMat-S v1.0.0, corrected to them), in the DFT code, 4 runs (67 atoms): 16 to 17 s each on one H100.", "PBEsol points that relax a cluster, with the search for lower states (first steps chosen on PET-MAD-S v1.6.0, corrected to them), in the DFT code (67 atoms): 29 s on one H100.", "r²SCAN+rVV10 points that relax a cluster, with the search for lower states (first steps chosen on PET-MAD-S v1.6.0, corrected to them), in the DFT code (67 atoms): 41 s on one H100.", "RPBE points that relax a cluster, with the search for lower states (first steps chosen on PET-MAD-S v1.6.0, corrected to them), in the DFT code (67 atoms): 47 s on one H100.", "PBEsol single points of a cluster lifted off its slab, with the search for lower states, in the DFT code (3 atoms): 13 s on one H100."]}